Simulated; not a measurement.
{"series": "The (11-20) films of Ru (hcp)", "what_changes": "the thickness", "about": "These values are gathered from the members' own records, and the series may have further members that aren't given here. A pair of members is compared in the methods that have both. The methods disagree on it if two put it in opposite orders, each by more than any stated margin, and it's otherwise too close to tell if one is within that margin. Signs are counted likewise. A percentage is null where the mean size is within the margin. Agreement between methods doesn't show that they're right.", "quantities": [{"quantity": "the ballistic conductance per area along [0001], in 1/(fΩ m²)", "methods_and_checks": [{"for": ["0.27 nm, of Ru4", "0.41 nm, of Ru6", "0.68 nm, of Ru10", "1.22 nm, of Ru18", "1.76 nm, of Ru26", "2.30 nm, of Ru34"], "about": "Plane-wave DFT in VASP, for perfect, free-standing cuts through the crystal, relaxed in r²SCAN in their shortest repeat, and scaled to each other method's lattice. PBEsol+SOC has spin–orbit coupling. Sizes are nominal. The ballistic conductance counts the open channels at 300 K, and isn't a resistivity. It hasn't been checked against measurements."}, {"for": ["0.95 nm, of Ru14", "1.35 nm, of Ru20"], "about": "Plane-wave DFT in VASP, for perfect, free-standing cuts through the crystal, relaxed in r²SCAN in their shortest repeat, and scaled to each other method's lattice. Sizes are nominal. The ballistic conductance counts the open channels at 300 K, and isn't a resistivity. It hasn't been checked against measurements."}], "members": [{"member": "0.27 nm, of Ru4", "note": "It has moments in r²SCAN, unlike the bulk in these runs. r²SCAN tends to overestimate a metal's moments, so they may be too large or spurious. The methods differ by over half on the largest moment, which is part of their spread.", "r²SCAN": 0.985, "PBEsol": 1.11, "RPBE": 0.976, "PBEsol+SOC": 1.09}, {"member": "0.41 nm, of Ru6", "note": "It has moments in r²SCAN, unlike the bulk in these runs. r²SCAN tends to overestimate a metal's moments, so they may be too large or spurious. The methods differ by over half on the largest moment, which is part of their spread. In r²SCAN the conductance changes by over half within 0.1 eV of the chemical potential, so a small error in the levels would move it much.", "r²SCAN": 0.788, "PBEsol": 1.17, "RPBE": 1.13, "PBEsol+SOC": 1.15}, {"member": "0.68 nm, of Ru10", "note": "It has moments in r²SCAN, unlike the bulk in these runs. r²SCAN tends to overestimate a metal's moments, so they may be too large or spurious. The methods differ by over half on the largest moment, which is part of their spread.", "r²SCAN": 1.11, "PBEsol": 1.39, "RPBE": 1.36, "PBEsol+SOC": 1.21}, {"member": "0.95 nm, of Ru14", "note": "It has moments in r²SCAN, unlike the bulk in these runs. r²SCAN tends to overestimate a metal's moments, so they may be too large or spurious. The methods differ by over half on the largest moment, which is part of their spread.", "r²SCAN": 1.13, "PBEsol": 1.27, "RPBE": 1.12}, {"member": "1.22 nm, of Ru18", "note": "It has moments in r²SCAN, unlike the bulk in these runs. r²SCAN tends to overestimate a metal's moments, so they may be too large or spurious. The methods differ by over half on the largest moment, which is part of their spread.", "r²SCAN": 1.1, "PBEsol": 1.13, "RPBE": 1.03, "PBEsol+SOC": 1.02}, {"member": "1.35 nm, of Ru20", "note": "It has moments in r²SCAN, unlike the bulk in these runs. r²SCAN tends to overestimate a metal's moments, so they may be too large or spurious. The methods differ by over half on the largest moment, which is part of their spread.", "r²SCAN": 1.01, "PBEsol": 1.08, "RPBE": 1.02}, {"member": "1.76 nm, of Ru26", "note": "It has moments in r²SCAN, unlike the bulk in these runs. r²SCAN tends to overestimate a metal's moments, so they may be too large or spurious. The methods differ by over half on the largest moment, which is part of their spread.", "r²SCAN": 1.08, "PBEsol": 1.15, "RPBE": 1.06, "PBEsol+SOC": 1.02}, {"member": "2.30 nm, of Ru34", "note": "It has moments in r²SCAN, unlike the bulk in these runs. r²SCAN tends to overestimate a metal's moments, so they may be too large or spurious. The methods differ by over half on the largest moment, which is part of their spread.", "r²SCAN": 1.1, "PBEsol": 1.17, "RPBE": 1.12, "PBEsol+SOC": 1.08}], "agreement": {"margin": 0.05, "all methods": {"on_each_member's_sign": {"agree": 8, "disagree": 0}, "on_each_pair's_order": {"agree": 6, "disagree": 7, "too_close_to_tell": 15}}, "PBEsol against r²SCAN": {"on_each_member's_sign": {"agree": 8, "disagree": 0}, "on_each_pair's_order": {"agree": 9, "disagree": 2, "too_close_to_tell": 17}, "mean_difference": 0.146, "mean_absolute_difference_as_percent_of_the_mean_size": 14.1, "mean_absolute_difference_in_changes_between_members_as_percent_of_their_mean_size": 114.2}, "RPBE against r²SCAN": {"on_each_member's_sign": {"agree": 8, "disagree": 0}, "on_each_pair's_order": {"agree": 9, "disagree": 4, "too_close_to_tell": 15}, "mean_difference": 0.0641, "mean_absolute_difference_as_percent_of_the_mean_size": 8.8, "mean_absolute_difference_in_changes_between_members_as_percent_of_their_mean_size": 131.2}, "PBEsol+SOC against r²SCAN": {"on_each_member's_sign": {"agree": 6, "disagree": 0}, "on_each_pair's_order": {"agree": 2, "disagree": 6, "too_close_to_tell": 7}, "mean_difference": 0.0678, "mean_absolute_difference_as_percent_of_the_mean_size": 11.8, "mean_absolute_difference_in_changes_between_members_as_percent_of_their_mean_size": 143.0}}}, {"quantity": "the ballistic conductance per area along [1-100], in 1/(fΩ m²)", "methods_and_checks": [{"for": ["0.27 nm, of Ru4", "0.41 nm, of Ru6", "0.68 nm, of Ru10", "1.22 nm, of Ru18", "1.76 nm, of Ru26", "2.30 nm, of Ru34"], "about": "Plane-wave DFT in VASP, for perfect, free-standing cuts through the crystal, relaxed in r²SCAN in their shortest repeat, and scaled to each other method's lattice. PBEsol+SOC has spin–orbit coupling. Sizes are nominal. The ballistic conductance counts the open channels at 300 K, and isn't a resistivity. It hasn't been checked against measurements."}, {"for": ["0.95 nm, of Ru14", "1.35 nm, of Ru20"], "about": "Plane-wave DFT in VASP, for perfect, free-standing cuts through the crystal, relaxed in r²SCAN in their shortest repeat, and scaled to each other method's lattice. Sizes are nominal. The ballistic conductance counts the open channels at 300 K, and isn't a resistivity. It hasn't been checked against measurements."}], "members": [{"member": "0.27 nm, of Ru4", "note": "It has moments in r²SCAN, unlike the bulk in these runs. r²SCAN tends to overestimate a metal's moments, so they may be too large or spurious. The methods differ by over half on the largest moment, which is part of their spread.", "r²SCAN": 1.07, "PBEsol": 1.37, "RPBE": 1.08, "PBEsol+SOC": 1.34}, {"member": "0.41 nm, of Ru6", "note": "It has moments in r²SCAN, unlike the bulk in these runs. r²SCAN tends to overestimate a metal's moments, so they may be too large or spurious. The methods differ by over half on the largest moment, which is part of their spread. In r²SCAN the conductance changes by over half within 0.1 eV of the chemical potential, so a small error in the levels would move it much.", "r²SCAN": 0.633, "PBEsol": 1.08, "RPBE": 1.04, "PBEsol+SOC": 1.06}, {"member": "0.68 nm, of Ru10", "note": "It has moments in r²SCAN, unlike the bulk in these runs. r²SCAN tends to overestimate a metal's moments, so they may be too large or spurious. The methods differ by over half on the largest moment, which is part of their spread.", "r²SCAN": 0.682, "PBEsol": 0.811, "RPBE": 0.877, "PBEsol+SOC": 0.748}, {"member": "0.95 nm, of Ru14", "note": "It has moments in r²SCAN, unlike the bulk in these runs. r²SCAN tends to overestimate a metal's moments, so they may be too large or spurious. The methods differ by over half on the largest moment, which is part of their spread.", "r²SCAN": 0.809, "PBEsol": 0.827, "RPBE": 0.773}, {"member": "1.22 nm, of Ru18", "note": "It has moments in r²SCAN, unlike the bulk in these runs. r²SCAN tends to overestimate a metal's moments, so they may be too large or spurious. The methods differ by over half on the largest moment, which is part of their spread.", "r²SCAN": 0.755, "PBEsol": 0.761, "RPBE": 0.749, "PBEsol+SOC": 0.703}, {"member": "1.35 nm, of Ru20", "note": "It has moments in r²SCAN, unlike the bulk in these runs. r²SCAN tends to overestimate a metal's moments, so they may be too large or spurious. The methods differ by over half on the largest moment, which is part of their spread.", "r²SCAN": 0.749, "PBEsol": 0.842, "RPBE": 0.772}, {"member": "1.76 nm, of Ru26", "note": "It has moments in r²SCAN, unlike the bulk in these runs. r²SCAN tends to overestimate a metal's moments, so they may be too large or spurious. The methods differ by over half on the largest moment, which is part of their spread.", "r²SCAN": 0.803, "PBEsol": 0.749, "RPBE": 0.734, "PBEsol+SOC": 0.683}, {"member": "2.30 nm, of Ru34", "note": "It has moments in r²SCAN, unlike the bulk in these runs. r²SCAN tends to overestimate a metal's moments, so they may be too large or spurious. The methods differ by over half on the largest moment, which is part of their spread.", "r²SCAN": 0.797, "PBEsol": 0.882, "RPBE": 0.818, "PBEsol+SOC": 0.793}], "agreement": {"margin": 0.04, "all methods": {"on_each_member's_sign": {"agree": 8, "disagree": 0}, "on_each_pair's_order": {"agree": 7, "disagree": 12, "too_close_to_tell": 9}}, "PBEsol against r²SCAN": {"on_each_member's_sign": {"agree": 8, "disagree": 0}, "on_each_pair's_order": {"agree": 10, "disagree": 9, "too_close_to_tell": 9}, "mean_difference": 0.128, "mean_absolute_difference_as_percent_of_the_mean_size": 18.0, "mean_absolute_difference_in_changes_between_members_as_percent_of_their_mean_size": 136.4}, "RPBE against r²SCAN": {"on_each_member's_sign": {"agree": 8, "disagree": 0}, "on_each_pair's_order": {"agree": 8, "disagree": 11, "too_close_to_tell": 9}, "mean_difference": 0.0681, "mean_absolute_difference_as_percent_of_the_mean_size": 12.2, "mean_absolute_difference_in_changes_between_members_as_percent_of_their_mean_size": 117.6}, "PBEsol+SOC against r²SCAN": {"on_each_member's_sign": {"agree": 6, "disagree": 0}, "on_each_pair's_order": {"agree": 7, "disagree": 6, "too_close_to_tell": 2}, "mean_difference": 0.0978, "mean_absolute_difference_as_percent_of_the_mean_size": 19.8, "mean_absolute_difference_in_changes_between_members_as_percent_of_their_mean_size": 145.6}}}, {"quantity": "the excess energy over the bulk and any surplus element, for the nominal surface, as a mean of both faces, in J/m²", "methods_and_checks": [{"for": ["0.27 nm, of Ru4", "0.41 nm, of Ru6", "0.68 nm, of Ru10", "1.22 nm, of Ru18", "1.76 nm, of Ru26", "2.30 nm, of Ru34"], "about": "Plane-wave DFT in VASP, for perfect, free-standing cuts through the crystal, relaxed in r²SCAN in their shortest repeat, and scaled to each other method's lattice. PBEsol+SOC has spin–orbit coupling. Sizes are nominal. The ballistic conductance counts the open channels at 300 K, and isn't a resistivity. It hasn't been checked against measurements."}, {"for": ["0.95 nm, of Ru14", "1.35 nm, of Ru20"], "about": "Plane-wave DFT in VASP, for perfect, free-standing cuts through the crystal, relaxed in r²SCAN in their shortest repeat, and scaled to each other method's lattice. Sizes are nominal. The ballistic conductance counts the open channels at 300 K, and isn't a resistivity. It hasn't been checked against measurements."}], "members": [{"member": "0.27 nm, of Ru4", "note": "It has moments in r²SCAN, unlike the bulk in these runs. r²SCAN tends to overestimate a metal's moments, so they may be too large or spurious. The methods differ by over half on the largest moment, which is part of their spread.", "r²SCAN": 3.02, "PBEsol": 3.3, "RPBE": 2.58}, {"member": "0.41 nm, of Ru6", "note": "It has moments in r²SCAN, unlike the bulk in these runs. r²SCAN tends to overestimate a metal's moments, so they may be too large or spurious. The methods differ by over half on the largest moment, which is part of their spread. In r²SCAN the conductance changes by over half within 0.1 eV of the chemical potential, so a small error in the levels would move it much.", "r²SCAN": 3.32, "PBEsol": 3.6, "RPBE": 2.87}, {"member": "0.68 nm, of Ru10", "note": "It has moments in r²SCAN, unlike the bulk in these runs. r²SCAN tends to overestimate a metal's moments, so they may be too large or spurious. The methods differ by over half on the largest moment, which is part of their spread.", "r²SCAN": 3.52, "PBEsol": 3.84, "RPBE": 3.09}, {"member": "0.95 nm, of Ru14", "note": "It has moments in r²SCAN, unlike the bulk in these runs. r²SCAN tends to overestimate a metal's moments, so they may be too large or spurious. The methods differ by over half on the largest moment, which is part of their spread.", "r²SCAN": 3.58, "PBEsol": 3.91, "RPBE": 3.14}, {"member": "1.22 nm, of Ru18", "note": "It has moments in r²SCAN, unlike the bulk in these runs. r²SCAN tends to overestimate a metal's moments, so they may be too large or spurious. The methods differ by over half on the largest moment, which is part of their spread.", "r²SCAN": 3.56, "PBEsol": 3.88, "RPBE": 3.12}, {"member": "1.35 nm, of Ru20", "note": "It has moments in r²SCAN, unlike the bulk in these runs. r²SCAN tends to overestimate a metal's moments, so they may be too large or spurious. The methods differ by over half on the largest moment, which is part of their spread.", "r²SCAN": 3.55, "PBEsol": 3.88, "RPBE": 3.11}, {"member": "1.76 nm, of Ru26", "note": "It has moments in r²SCAN, unlike the bulk in these runs. r²SCAN tends to overestimate a metal's moments, so they may be too large or spurious. The methods differ by over half on the largest moment, which is part of their spread.", "r²SCAN": 3.56, "PBEsol": 3.87, "RPBE": 3.12}, {"member": "2.30 nm, of Ru34", "note": "It has moments in r²SCAN, unlike the bulk in these runs. r²SCAN tends to overestimate a metal's moments, so they may be too large or spurious. The methods differ by over half on the largest moment, which is part of their spread.", "r²SCAN": 3.56, "PBEsol": 3.88, "RPBE": 3.12}], "agreement": {"margin": 0.03, "all methods": {"on_each_member's_sign": {"agree": 8, "disagree": 0}, "on_each_pair's_order": {"agree": 14, "disagree": 0, "too_close_to_tell": 14}}, "PBEsol against r²SCAN": {"on_each_member's_sign": {"agree": 8, "disagree": 0}, "on_each_pair's_order": {"agree": 16, "disagree": 0, "too_close_to_tell": 12}, "mean_difference": 0.311, "mean_absolute_difference_as_percent_of_the_mean_size": 9.0, "mean_absolute_difference_in_changes_between_members_as_percent_of_their_mean_size": 12.0}, "RPBE against r²SCAN": {"on_each_member's_sign": {"agree": 8, "disagree": 0}, "on_each_pair's_order": {"agree": 14, "disagree": 0, "too_close_to_tell": 14}, "mean_difference": -0.44, "mean_absolute_difference_as_percent_of_the_mean_size": 12.7, "mean_absolute_difference_in_changes_between_members_as_percent_of_their_mean_size": 2.7}}}]}